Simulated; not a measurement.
{"reaction": "Al(CH3CH(CH3)O)(CH3)2 + In(CH3)3 → Al(CH3)3 + In(CH3CH(CH3)O)(CH3)2", "what": "Exchange of ligands in the gas: CH3CH(CH3)O on Al changes places with CH3 on the In of In(CH3)3.", "abbreviations": {"CH3CH(CH3)O": "isopropoxide"}, "about": "One reaction of two uncharged molecules in the gas. The first is a precursor for atomic layer or chemical vapour deposition, a fragment of one or the product of its earlier exchanges, and the other a co-reactant, etchant, by-product or radical that it may meet. Such reactions run where doses overlap, and are only analogues of those on a surface. The reaction was listed by rule, so the same pair may react faster in another way, and its molecules may never have been made. Each is taken as a monomer, though some, such as BH3 and many of Al's, dimerise. Formulas show which atoms are joined, and no multiple bonds.", "method": {"program": "PySCF 2.15.1, in Gaussian basis sets with density fitting. Elements beyond Kr have scalar-relativistic core potentials, and lighter ones no relativity.", "search": "The learned potential OrbMol-v2 searched each molecule's shapes, conformers and spins. It sought the path from random guesses with the bonds half made, and by drawing the free molecules together, and followed each saddle down on both sides. Isomers of one complex are taken to interconvert freely.", "structures": "The lowest few forms of each molecule and the lowest path's saddles were relaxed in ωB97X-D3(BJ), in def2-TZVP with def2-SVP on C and H. So were that path's intermediates, and the reactants' complex and the deepest one where the potential binds them by over 34 kJ/mol, in one whole spin. That functional also gave the harmonic vibrations (by finite differences), the dipoles, the Mayer bond orders and the Hirshfeld charges, whose free atoms are spherical, spin-restricted Hartree–Fock ones.", "energies": "Single points on those structures in def2-TZVPD, with no counterpoise correction. ωB97M-V is the main method, and each molecule has the spin that is lowest in it. Open shells are unrestricted, and so is a singlet saddle, pair's complex or molecule with a partly filled d shell, where ωB97X-D3(BJ) finds that lower. Those states were tested for stability only in that functional, from which the others start. The d⁰ molecules of Cr, Ru and Os were tested too, unless a doubt says otherwise, but are taken as open shells only where all four functionals prefer that by 8 kJ/mol or more, since exact exchange favours it. Other singlet molecules are restricted and untested. r²SCAN has no exact exchange, and usually puts barriers too low. Spin–orbit coupling is left out, but for the levels of free O, OH and halogen atoms, which are from separate first-order PBE0 runs in our DFT code.", "CCSD(T)": "On restricted Hartree–Fock orbitals with a frozen core, in def2-TZVPP, plus MP2's change on going to def2-QZVPP. It isn't extrapolated to a complete basis. Transition metals' outer s and p shells, and the d shells of Ga to Br and In to I, are correlated in these valence bases with no counterpoise correction, which overbinds their saddles and complexes (by up to 26 kJ/mol, or 39%, in a few tests in MP2).", "thermal_terms": "Ideal gases at 1 bar, of rigid rotors with unscaled harmonic vibrations, each in one conformer. The entropy of modes under about 100 cm⁻¹ is damped by Grimme's formula. All the methods share these terms.", "rates": "Transition-state theory from the free reactants over each saddle, with Eckart's tunnelling. That is in series with their meeting, as hard spheres 5 Å across, and with the products' parting, by detailed balance with such a meeting (or for a single product, with its falling apart at kT/h). They're forward rates, in the limit of high pressure, with any complex in a steady state. An error of 10 kJ/mol changes one eightfold at 300 °C. The shared entropies' error can be tenfold too, and isn't in the spread."}, "known_errors": ["Against measurements on small molecules, ωB97M-V missed three of our five marks. Its reaction enthalpies are off by 7 kJ/mol on average (8%) in 27 cases with no transition metal, which passed, and by 20 (24%) in 14 with one, which missed. Its 16 rates of abstraction are off threefold on average, which passed. Its 12 other rates are off twentyfold, and their changes between like cases by 106%, which missed. The worst are its only two of transition metals: Ti(NMe2)4 with NH3 is ten million times too slow, for no known reason, and Fe(CO)4 with H2, which changes spin, 20,000 times too fast. Its 20 activation energies are off by 7 kJ/mol (42%), which missed. In that order CCSD(T), which lacks that Ti case, is off by 6%, 16%, elevenfold, eightfold and 21%. Four more cases have no calculated rate. Nearly all the rates are of silanes and germanes, and none is of Mo, W, Ru, Rh or Ir, nor of an exchange between centres, a silylation, an addition to an oxo or a transfer of O.", "In 47 random cases with a rate, most of them small, a separate search from other random starts gave one over ten times higher in 1 (2%), by 300,000 times, and over ten times lower in 2.", "DFT refines only the potential's lowest saddle for a stage, unless that fails. "], "molecules": {"Al(CH3CH(CH3)O)(CH3)2": {"spin": "singlet", "reacting_bonds": ["Al–O 1.70 Å, order 1.14"], "charges_e": ["Al +0.61"], "dipole_D": 0.99, "symmetry_number": 1}, "In(CH3)3": {"spin": "singlet", "reacting_bonds": ["In–C 2.15 Å, order 1.03"], "charges_e": ["In +0.60"], "dipole_D": 0.01, "symmetry_number": 6}, "Al(CH3)3": {"spin": "singlet", "reacting_bonds": ["Al–C 1.96 Å, order 1.06"], "dipole_D": 0.01, "symmetry_number": 6}, "In(CH3CH(CH3)O)(CH3)2": {"spin": "singlet", "reacting_bonds": ["In–O 2.00 Å, order 0.88"], "charges_e": ["In +0.64"], "dipole_D": 2.25, "symmetry_number": 1}}, "reaction_enthalpy_at_298_K_kJ_mol": {"ωB97M-V": 75.7, "PW6B95-D3(BJ)": 73.7, "PBE0-D3(BJ)": 72.6, "r²SCAN-D4": 70.3, "CCSD(T)": 72.3, "range": "5.4 kJ/mol, 7% of their mean size", "signs": "agree"}, "of_which_zero_point_kJ_mol": -1.2, "reaction_entropy_at_298_K_J_mol_K": -18.8, "ωB97M-V_reaction_free_energy_at_1_bar_kJ_mol": {"100 °C": 82.6, "200 °C": 84.3, "300 °C": 85.9, "400 °C": 87.6}, "paths": [{"whole_spin": "singlet", "tries": 88, "path": "The lowest found. A lower one may exist.", "stages": [{"no_barrier": "On the potential the free reactants can fall together into the products' complex with no barrier. ωB97X-D3(BJ) single points at 22 places on that approach, from +5 to -131 kJ/mol over those molecules in their lowest spins, show none over 4 kJ/mol, though one between two of them wouldn't show, and that functional and basis tend to bind more than ωB97M-V does."}], "lowest_complexes_found": [{"what": "the products' complex", "enthalpy_over_the_free_reactants_at_298_K_kJ_mol": {"ωB97M-V": -104.5, "PW6B95-D3(BJ)": -102.5, "PBE0-D3(BJ)": -104.0, "r²SCAN-D4": -109.8, "range": "7.3 kJ/mol, 7% of their mean size", "signs": "agree"}, "entropy_at_298_K_J_mol_K": -217.1, "parting": ["Al–O 1.82 Å, order 0.72", "In–C 2.39 Å, order 0.48"], "forming": ["Al–C 2.13 Å, order 0.65", "In–O 2.17 Å, order 0.28"], "charge_on_the_first_reactants_atoms_e": -0.12}, {"what": "the reactants' complex", "enthalpy_over_the_free_reactants_at_298_K_kJ_mol": {"ωB97M-V": -50.8, "PW6B95-D3(BJ)": -52.5, "PBE0-D3(BJ)": -55.4, "r²SCAN-D4": -60.7, "range": "9.9 kJ/mol, 18% of their mean size", "signs": "agree"}, "entropy_at_298_K_J_mol_K": -219.7, "parting": ["Al–O 1.73 Å, order 1.07", "In–C 2.39 Å, order 0.42"], "forming": ["Al–C 2.11 Å, order 0.69", "In–O 3.54 Å, order 0.00"], "other_bonds_between_the_two": ["Al–In 2.71 Å, order 0.18", "C–In 2.40 Å, order 0.42"], "charge_on_the_first_reactants_atoms_e": -0.12}]}], "rates": {"no_saddle": "The methods enter only by the reaction's free energy, so their agreement says nothing of the rate's error.", "°C": [100, 200, 300, 400], "log10_rate_constant_cm3_per_molecule_and_s": {"ωB97M-V": [-21.1, -18.8, -17.3, -16.2], "PW6B95-D3(BJ)": [-20.8, -18.5, -17.1, -16.0], "PBE0-D3(BJ)": [-20.7, -18.4, -17.0, -15.9], "r²SCAN-D4": [-20.3, -18.2, -16.8, -15.8], "CCSD(T)": [-20.6, -18.4, -17.0, -15.9], "range": [0.8, 0.6, 0.5, 0.4]}, "ωB97M-V_log10_chance_per_collision": [-11.5, -9.3, -7.8, -6.7], "ωB97M-V_limited_at_300_°C_by": "the products' parting, so this is only a ceiling, and the need to line up can make the real rate far lower"}, "run_times": ["search over shapes, conformers and spins, with the learned potential OrbMol-v2, 4 runs (13 to 20 atoms): 17 to 84 s each on 4 vCPUs (AMD EPYC).", "ωB97X-D3(BJ) relaxations and vibrations, and single points in four functionals, in PySCF, 2 runs (20 atoms): 726 to 906 s each on 8 vCPUs (AMD EPYC, Intel Xeon).", "ωB97X-D3(BJ) relaxations and vibrations, and single points in four functionals, in PySCF, 2 runs (13 atoms): 320 to 356 s each on 4 vCPUs (AMD EPYC).", "search for a reaction's path, with the learned potential OrbMol-v2 (33 atoms): 1,461 s on 16 vCPUs (AMD EPYC).", "ωB97X-D3(BJ) single points along a path, in PySCF (33 atoms): 573 s on 16 vCPUs (AMD EPYC).", "ωB97X-D3(BJ) relaxation of a complex, its vibrations, and single points in four functionals, in PySCF, 2 runs (33 atoms): 3,227 to 3,498 s each on 16 vCPUs (AMD EPYC).", "CCSD(T) in a triple-zeta basis, and MP2 in that and a quadruple-zeta one, in PySCF (20 atoms): 2,099 s on 16 vCPUs (Intel Xeon).", "CCSD(T) in a triple-zeta basis, and MP2 in that and a quadruple-zeta one, in PySCF, 2 runs (13 atoms): 398 to 517 s each on 8 vCPUs (AMD EPYC).", "CCSD(T) in a triple-zeta basis, and MP2 in that and a quadruple-zeta one, in PySCF (20 atoms): 3,641 s on 32 vCPUs (AMD EPYC)."]}